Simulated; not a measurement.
{"formula": "FrRb2Au3", "space_group": "P4/mmm", "property": "effective masses", "method": {"name": "r²SCAN without spin–orbit coupling or phonons, as the bare bands' conductivity masses, averaged over each edge's carriers at 300 K", "program": "The DFT code and BoltzTraP2 26.3.1", "known_error": "In our tests against HSE06 with spin–orbit coupling, r²SCAN's mean masses were 8% off for the electrons of 12 semiconductors and 13% off for the holes of nine, which were mostly too light."}, "notes": ["A carrier's mass is the harmonic mean over directions.", "The distance to the next band is the least at one k-point, among the states within 0.1 eV of the edge.", "Spin–orbit coupling on its heavy atoms can change the masses markedly.", "The remaining notes are on the crystal's structure and ground state.", "Nearly all the compounds of Fr from which the hull is built are copies of like elements' compounds, so a missing competing phase is likelier than usual.", "In an intermetallic compound, boride, carbide or silicide of a transition metal, the gap in r²SCAN can be too wide as well as too narrow."], "structure": {"cell": {"a": 4.187, "c": 12.474}, "sites": [["Fr", "1a", 0, 0, 0], ["Rb", "2g", 0, 0, 0.3396], ["Au", "1d", 0.5, 0.5, 0.5], ["Au", "2h", 0.5, 0.5, 0.183]], "relaxed_in": "r²SCAN", "starting_structure": "a guess, made by putting other elements into another crystal's structure, with its cell estimated from like compounds, by learned potentials and a fit to DFT's volumes"}, "values": {"electron_mass_mₑ": 0.25, "electron_masses_by_direction_mₑ": {"in the ab plane": 0.23, "along c": 0.33}, "electron_density_of_states_mass_mₑ": 0.52, "effective_density_of_conduction_states_at_300_K_per_cm3": 9.5e+18, "conduction_bottom_at": "X", "distance_to_the_next_conduction_band_eV": 1.1, "hole_mass_mₑ": 0.23, "hole_masses_by_direction_mₑ": {"in the ab plane": 0.23, "along c": 0.22}, "hole_density_of_states_mass_mₑ": 0.21, "effective_density_of_valence_states_at_300_K_per_cm3": 2.5e+18, "valence_top_at": "A", "distance_to_the_next_valence_band_eV": 1.0}, "ground_state": {"method": "r²SCAN", "program": "dft", "energy_above_hull_meV_per_atom": 21, "magnetic_order": "none"}, "run_times": {"this_property": ["r²SCAN single point with band energies, 2 runs (6 atoms, 50 k-points): 15 s (bands at 40 k-points) and 32 s (bands at 114 k-points) on 4 vCPUs (Intel Xeon).", "r²SCAN single point with band energies, 4 runs (6 atoms, 50 k-points): from 8 s (bands at 251 k-points) to 25 s (bands at 201 k-points) on 16 vCPUs, summing to 63 s.", "BoltzTraP2, band interpolation and Boltzmann transport (6 atoms, 2 bands, 566 irreducible k-points): 12 s on 4 vCPUs (AMD EPYC).", "Together these used 21 vCPU-minutes."]}}